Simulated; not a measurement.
{"material": "amorphous Si₆₄Y₃₆ oxide", "family": "silicate, aluminate and oxynitride glasses", "design": {"Al": 0, "Mg": 0, "Sr": 0, "La": 0, "Y": 36, "Sc": 0, "Ta": 0, "Ti": 0, "nitrogen": 0}, "nominal_atomic_percent": {"Si": 22.7, "Y": 12.77, "O": 64.54}, "method": "One small cell of this glass, which a learned potential quenched from the melt. r²SCAN in the DFT code relaxed the atoms without spin, in a cell whose volume the potential had set, and HSE06 was run on the result. A gap lies between a cell's highest filled and lowest empty levels at Γ, so tail and defect states count. The formation energy is from the elements' crystals and O₂ and N₂ molecules, with no correction. The quench is many orders of magnitude faster than any real melt's, and the glass has no hydrogen or pores, so a deposited film may be denser or lighter. This composition may crystallise or unmix when it is really melted.", "check_against_measurements": "None of these values has been checked against measurements.", "atoms_in_the_cell": {"O": 51, "Si": 18, "Y": 10}, "shows_crystalline_order": false, "formation_energy_ev_per_atom": -3.21, "r2scan_gap_ev": 4.836, "hse06_gap_ev": 5.936, "relaxation": {"converged": true, "steps": 5, "energy_change_ev": -0.11, "largest_force_left_ev_per_angstrom": 0.044}, "structure_from_the_learned_potential": {"cubic_cell_side_angstrom": 10.38, "positions_angstrom": {"O": [[7.556, 7.683, 8.66], [7.335, 3.196, 3.787], [0.308, 2.317, 1.482], [4.109, 6.957, 2.32], [7.284, 0.667, 4.747], [0.819, 6.468, 3.317], [2.288, 3.777, 9.584], [5.064, 10.167, 8.616], [9.221, 10.351, 6.468], [2.387, 7.364, 6.316], [3.092, 9.462, 3.04], [5.789, 0.96, 0.49], [0.571, 9.004, 3.286], [0.149, 6.988, 0.331], [4.95, 2.475, 8.347], [6.573, 7.029, 1.323], [3.298, 5.572, 4.494], [7.434, 4.316, 8.762], [1.018, 3.719, 3.552], [8.099, 2.23, 10.241], [9.575, 1.844, 3.906], [7.24, 6.241, 6.488], [2.203, 6.445, 9.276], [8.731, 4.642, 0.736], [1.003, 5.218, 5.669], [3.439, 4.461, 1.927], [9.199, 5.115, 4.341], [6.298, 3.882, 0.889], [5.557, 4.953, 3.462], [9.83, 7.676, 5.305], [10.317, 7.468, 8.092], [4.626, 8.833, 0.566], [7.639, 1.112, 2.248], [1.615, 1.163, 3.507], [6.884, 8.962, 6.347], [10.375, 5.058, 8.644], [2.081, 9.838, 5.433], [6.972, 1.061, 7.318], [4.469, 5.02, 9.383], [1.385, 9.502, 0.426], [4.64, 0.519, 6.243], [8.035, 9.916, 0.202], [3.313, 0.75, 10.259], [0.823, 1.242, 9.159], [3.126, 4.971, 7.183], [5.81, 8.987, 2.962], [4.919, 2.267, 3.434], [5.549, 3.569, 5.738], [8.833, 7.415, 2.689], [5.139, 7.278, 7.431], [2.197, 9.593, 8.306]], "Si": [[7.562, 3.839, 10.28], [1.83, 0.113, 9.64], [5.724, 3.426, 4.18], [5.372, 7.972, 1.823], [0.399, 5.062, 4.121], [7.47, 0.934, 0.662], [4.724, 10.29, 10.208], [2.961, 5.045, 8.854], [5.368, 1.138, 7.587], [7.663, 0.035, 6.266], [4.02, 5.439, 3.021], [8.008, 1.701, 3.677], [0.546, 6.482, 9.231], [2.529, 5.836, 5.904], [10.034, 7.669, 3.71], [1.808, 9.988, 3.86], [6.732, 7.593, 7.296], [0.532, 2.253, 3.036]], "Y": [[3.773, 8.917, 7.014], [5.687, 4.702, 7.53], [8.409, 7.857, 0.267], [7.692, 5.364, 2.563], [1.986, 7.901, 1.563], [4.275, 3.188, 0.335], [9.335, 5.903, 6.72], [0.167, 3.104, 9.937], [4.892, 0.207, 3.992], [0.5, 9.129, 6.806]]}}, "structure_relaxed_by_dft": {"cubic_cell_side_angstrom": 10.38, "positions_angstrom": {"O": [[7.65, 7.636, 8.618], [7.331, 3.2, 3.785], [0.28, 2.347, 1.465], [4.11, 6.96, 2.333], [7.273, 0.692, 4.768], [0.826, 6.436, 3.304], [2.257, 3.769, 9.594], [5.076, 10.164, 8.639], [9.233, 10.369, 6.458], [2.414, 7.383, 6.295], [3.09, 9.467, 2.952], [5.763, 0.98, 0.518], [0.58, 8.969, 3.22], [0.111, 7.007, 0.292], [4.966, 2.469, 8.368], [6.562, 7.033, 1.335], [3.328, 5.58, 4.524], [7.428, 4.323, 8.795], [1.031, 3.706, 3.55], [8.076, 2.249, 10.267], [9.571, 1.86, 3.898], [7.235, 6.22, 6.473], [2.193, 6.434, 9.317], [8.682, 4.657, 0.78], [1.024, 5.225, 5.673], [3.389, 4.478, 1.969], [9.219, 5.11, 4.367], [6.24, 3.879, 0.905], [5.554, 4.948, 3.465], [9.866, 7.7, 5.289], [0.012, 7.479, 8.036], [4.645, 8.841, 0.573], [7.634, 1.106, 2.26], [1.601, 1.142, 3.431], [6.9, 8.959, 6.364], [10.352, 5.067, 8.649], [2.107, 9.839, 5.354], [6.986, 1.06, 7.337], [4.46, 4.998, 9.411], [1.388, 9.478, 0.403], [4.662, 0.498, 6.259], [7.991, 9.938, 0.183], [3.303, 0.754, 10.278], [0.818, 1.222, 9.16], [3.131, 4.995, 7.212], [5.796, 8.996, 2.992], [4.907, 2.27, 3.408], [5.548, 3.542, 5.733], [8.839, 7.4, 2.682], [5.176, 7.275, 7.485], [2.231, 9.604, 8.306]], "Si": [[7.523, 3.85, 10.32], [1.845, 0.112, 9.635], [5.723, 3.417, 4.179], [5.366, 7.987, 1.849], [0.423, 5.046, 4.136], [7.445, 0.95, 0.669], [4.717, 10.304, 10.224], [2.951, 5.038, 8.88], [5.384, 1.137, 7.601], [7.674, 0.036, 6.277], [4.023, 5.443, 3.039], [8.001, 1.702, 3.687], [0.538, 6.49, 9.206], [2.542, 5.848, 5.929], [10.054, 7.648, 3.691], [1.808, 9.964, 3.782], [6.758, 7.573, 7.287], [0.515, 2.257, 3.013]], "Y": [[3.811, 8.903, 7.035], [5.693, 4.668, 7.557], [8.372, 7.878, 0.261], [7.694, 5.378, 2.591], [1.982, 7.857, 1.483], [4.243, 3.182, 0.372], [9.344, 5.933, 6.716], [0.126, 3.085, 9.897], [4.846, 0.231, 4.005], [0.538, 9.162, 6.764]]}}, "run_times": ["a learned potential's quench at 7 K/ps in LAMMPS, 4 melts to a run, 4 runs (398 to 403 atoms): 4,056 to 4,305 s each on 4 vCPUs (AMD EPYC).", "a learned potential's quench of 6 small cells in LAMMPS (79 atoms): 185 s on 4 vCPUs (AMD EPYC).", "r²SCAN relaxation, 6 runs (79 atoms): 22 to 35 s each on 16 vCPUs (AMD EPYC).", "r²SCAN single point, 6 runs (79 atoms): 5 to 9 s each on 16 vCPUs (AMD EPYC, Intel Xeon).", "HSE06 single point, 6 runs (79 atoms): 10 to 32 s each on 16 vCPUs (AMD EPYC, Intel Xeon)."]}